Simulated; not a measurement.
{"series": "Core-level shifts of the host's atoms around a guest on a site of S next to Ta on a site of Mo in bulk 2H-MoS₂", "what_changes": "the guest and the charge, and with them at times the shape or the kind of site", "about": "These values are gathered from the members' own records, and the series may have further members that aren't given here. A pair of members is compared in the methods that have both. The methods disagree on it if two put it in opposite orders, each by more than any stated margin, and it's otherwise too close to tell if one is within that margin. Signs are counted likewise. A percentage is null where the mean size is within the margin. Agreement between methods doesn't show that they're right.", "quantities": [{"quantity": "the Mo 3d shift of the defect's own Mo, or else of the one whose bonds it changes most, or if our count of bonds finds none, of the one within 5.5 Å that has the largest initial-state shift, against its own site in the perfect crystal (or, if it's on none, the mean of the sites), in eV", "methods_and_checks": ["Each is a ΔSCF shift in VASP, with a whole core hole, on r²SCAN's structure in a cell of 120 sites, and is positive for a higher binding energy. A small v is a vacancy. This method missed its lab check: r²SCAN's shifts of hosts' atoms were a mean 56% off those measured for the same bonds at surfaces, at interfaces and in films, mostly too large at charged defects and too small at neutral ones, and its shifts of guests were 89% off. That of Si–H in silicon had the wrong sign, and no metal's line was checked. In our test on one pair of gas molecules, the frozen core of this PAW file for Mo made the Mo 3d shift 7% larger than all-electron ΔSCF's in PySCF."], "members": [{"member": "Cl_S–Ta_Mo(0)", "note": "The Mo is on or near a site of its own, 2.5 Å from the nearest part of the defect, and has 5 S at 2.39 to 2.41 Å and 1 Cl at 2.47 Å.", "r²SCAN": 0.09, "HSE06": 0.09, "PBEsol": 0.1}, {"member": "N_S–Ta_Mo(0)", "note": "The Mo is on or near a site of its own, 2.0 Å from the nearest part of the defect, and has 1 N at 2.00 Å and 5 S at 2.40 to 2.43 Å.", "r²SCAN": -0.12, "HSE06": -0.06, "PBEsol": -0.12}, {"member": "O_S–Ta_Mo(-1)", "note": "The Mo is on or near a site of its own, 2.1 Å from the nearest part of the defect, and has 1 O at 2.08 Å and 5 S at 2.39 to 2.42 Å.", "r²SCAN": -0.28, "HSE06": -0.29, "PBEsol": -0.27}], "agreement": {"margin": 0.1, "all methods": {"on_each_member's_sign": {"agree": 1, "disagree": 0, "too_close_to_tell": 2}, "on_each_pair's_order": {"agree": 3, "disagree": 0}}, "HSE06 against r²SCAN": {"on_each_member's_sign": {"agree": 1, "disagree": 0, "too_close_to_tell": 2}, "on_each_pair's_order": {"agree": 3, "disagree": 0}, "mean_difference": 0.0167, "mean_absolute_difference_as_percent_of_the_mean_size": 14.3, "mean_absolute_difference_in_changes_between_members_as_percent_of_their_mean_size": 18.9}, "PBEsol against r²SCAN": {"on_each_member's_sign": {"agree": 2, "disagree": 0, "too_close_to_tell": 1}, "on_each_pair's_order": {"agree": 3, "disagree": 0}, "mean_difference": 0.00667, "mean_absolute_difference_as_percent_of_the_mean_size": 4.1, "mean_absolute_difference_in_changes_between_members_as_percent_of_their_mean_size": 2.7}}}]}